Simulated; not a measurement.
{"material": "P-3m1 CaCd₂P₂(0001) on P-3m1 GeSb₄Te₇(0001)", "family": "junctions of semiconductors and insulators", "design": {"substrate": "GeSb4Te7", "film": "CaCd2P2", "fit": 1}, "method": "Our DFT code. r²SCAN+rVV10 with PAW at 480 eV and a dipole correction, on two stoichiometric slabs that meet at one interface, in vacuum. A metal's slab is about 12 Å thick, and another's about 18 to 22 Å, or less in the densest crystals. The learned potential PET-MAD, with D3, thins the strained film, relaxes each slab's far face, and searches the placings of a few stored endings. It moves a magnetic metal, and some other magnets, only as a whole, and those thin as a usual metal does. For up to three pairs of endings, DFT then relaxes up to 6 Å on each side of the interface, with the rest of the film rigid, and the same atoms of each slab alone. The values are those of the pair with the highest work of separation less the cost of its two cuts, which is the potential's less what the bare slabs gain in DFT. Band edges are the unstrained bulk crystals' in HSE06, plus spin–orbit shifts from r²SCAN in VASP where an element is as heavy as Cu (in a magnet, only with Se, Br, Te or I). They are lined up by the atoms' potentials in each slab's middle, and followed to the interface along any field there. Where a metal's carriers enter r²SCAN's own bands, they are read just behind the relaxed atoms. The crystals were relaxed once beforehand in VASP's r²SCAN+rVV10, and PET-MAD ranked their faces.", "check_against_measurements": {"summary": "The valence offsets were compared with published measurements on 103 pairs, whatever face was measured, and the conduction offsets on 40, many of them derived from measured gaps. They were 0.91 and 0.93 eV off (root mean square). Half of the valence offsets were within 0.38 eV, but 19 missed by over 1 eV, and the worst by 3.9 eV. Sorted afterwards, those with a face that is said to be made neutral by a partly filled plane, or with a warning of a field, did no better than predicting no change, and those with a gap of over 6 eV were about 1.2 eV off. The work and the dipole are unchecked. About a fifth of the library was added after this comparison: most of its magnets, ordered alloys and semimetals, every crystal of over 24 atoms, and those with Pr, Nd or a noble gas.", "properties": {"valence offset": {"bar": "missed, with a mean error in a change of 0.92 eV, against a bar of 0.35 and 1.76 for predicting no change", "least_change_taken_as_resolved": "0.95 eV"}, "conduction offset": {"bar": "missed, with a mean error in a change of 0.70 eV, against a bar of 0.35 and 1.42 for predicting no change", "least_change_taken_as_resolved": "0.95 eV"}}}, "no_result": "The band edges of bulk GeSb₄Te₇ couldn't be calculated, so no DFT was run on the interface. The electrons did not reach self-consistency.", "run_times": ["structure search with the learned potential PET-MAD and D3 (32 atoms): 104 s on 16 vCPUs (Intel Xeon).", "r²SCAN+rVV10 potentials and edges of a bulk crystal in our DFT code, 2 runs (5 to 12 atoms): 6 to 17 s each on 16 vCPUs (AMD EPYC).", "HSE06 band edges of a bulk crystal in our DFT code, 2 runs (5 to 12 atoms): 10 to 36 s each on 16 vCPUs (AMD EPYC)."]}